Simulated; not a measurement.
{"formula": "Y4Pt5Zn", "space_group": "C2/m", "property": "Bader charges", "method": {"name": "r²SCAN, with Bader's analysis of the density", "program": "our DFT code", "known_error": "In our tests on over 100 crystals, our DFT code's and VASP's mean charges of an element differed by 0.01 e in the median, and by about 0.3 e at most, in perchlorates, where our DFT code's match a calculation with all the electrons."}, "notes": ["Sites are numbered by element in the order of the structure's list, and are given only where an element's atoms differ by 0.05 e or more.", "A Bader charge is not an oxidation state: in a salt it's usually smaller, and in an alloy it also counts how the atoms share the space.", "Our own script averages the atoms' charges, and gives any maximum of the density on a bond between two like atoms of a non-metal or metalloid to those atoms.", "Electrons between the atoms, as in an electride, count as an atom's unless the density has a maximum there.", "The values leave out spin–orbit coupling."], "structure": {"cell": {"a": 17.177, "b": 4.333, "c": 5.59, "beta": 101.08}, "sites": [["Y", "4i", 0.1724, 0, 0.8179], ["Y", "4i", 0.3898, 0, 0.7341], ["Pt", "2a", 0, 0, 0], ["Pt", "4i", 0.2307, 0, 0.3375], ["Pt", "4i", 0.4408, 0, 0.266], ["Zn", "2c", 0, 0, 0.5]], "relaxed_in": "r²SCAN", "starting_structure": "a guess, made by putting other elements into another crystal's structure, and relaxing or resizing it with learned potentials"}, "values": {"mean_charges_e": {"Y": 1.77, "Pt": -1.48, "Zn": 0.3}, "charges_of_unlike_sites_e": {"Pt1": -1.08, "Pt2": -1.7, "Pt3": -1.46}, "mean_basin_volumes_Å3": {"Y": 14.7, "Pt": 26.3, "Zn": 13.8}}, "ground_state": {"method": "r²SCAN", "program": "our DFT code", "energy_above_hull_meV_per_atom": 7, "magnetic_order": "none"}, "run_times": {"this_property": ["Our DFT code, r²SCAN single point with Bader charges (10 atoms, 480 k-points): 19 s on 16 vCPUs (AMD EPYC)."]}}